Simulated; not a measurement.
{"material": "P-3m1 TiSe₂(0001) on C2/c ZnSiO₃(010)", "family": "metals on semiconductors and insulators", "design": {"substrate": "ZnSiO3", "film": "TiSe2", "fit": 1}, "method": "One abrupt interface between two stoichiometric slabs in vacuum, at 0 K, with the film strained to the substrate. Indices are on the axes of each space group's standard setting. Each crystal was relaxed beforehand in r²SCAN+rVV10 in VASP. The learned potential PET-MAD ranked its faces and endings, and with D3 chose the arrangement, and but for magnetic metals and some other magnets set the film's thinning and inner displacements and each slab's far face, which DFT holds as they are. r²SCAN+rVV10 in our DFT code (PAW, 480 eV, dipole correction) relaxed up to 6 Å on each side of the interface, and the same atoms of each slab alone, for up to three pairs of endings. The values are those of the pair with the highest work of separation less the cost of its two cuts, which is the potential's less what the bare slabs gain in DFT. Band edges are those of the unstrained bulk crystals in HSE06, plus any spin–orbit shift from r²SCAN in VASP, lined up by the atoms' potentials in each slab's middle, and followed to the interface along any field there.", "check_against_measurements": {"summary": "The barriers were compared with published measurements on 249 pairs, whatever face was measured and with a pair's two barriers related by its measured gap, and were 0.45 eV off for electrons and 0.53 for holes (root mean square), with the largest misses on wide gaps. Their differences between two substrates under one metal beat predicting none, though for electrons only narrowly without the gaps of over 5 eV, but those between two metals on one substrate didn't: they were 0.44 eV off against 0.38, though 70% of those measured at 0.2 eV or more had the right sign. The works were compared with those of 62 pairs, mostly from liquid drops on ceramics or glass and then raised by 28% (the median by which the solid metals' calculated surface energies exceed their liquids' measured surface tensions), and were 0.76 J/m² too high on average, most of all on nitrides, SiC and diamond, and their differences were worse than predicting none (1.04 against 0.54 J/m²). The dipole is unchecked. Where two metals' barriers were calculated to differ by 0.65 eV or more, the measured difference was typically a third of that, so a ranking of metals is the calculation's, and may not hold in real contacts. The 25 electron barriers that were calculated at 0.6 eV or less, with 1.5 eV or more for holes, were 0.5 eV too low on average. About a fifth of the library was added after this comparison: most of its magnets, ordered alloys and semimetals, every crystal of over 24 atoms, and those with Pr, Nd or a noble gas. Eleven electron barriers with those metals, seven of them Cr's, were then 0.77 eV off, or 0.43 without Cr on BN, which was 2.2 eV too low. Three more were stopped unfinished.", "properties": {"electron barrier": {"bar": "missed, with an error in a change of substrate of 0.63 eV, against a bar of 0.40 and 1.31 for predicting no change", "least_change_taken_as_resolved": "0.65 eV"}, "hole barrier": {"bar": "missed, with an error in a change of substrate of 0.80 eV, against a bar of 0.40 and 1.71 for predicting no change", "least_change_taken_as_resolved": "0.8 eV"}}, "failed": {"a barrier's change between two metals on one substrate": "an error of 0.44 eV, against a bar of 0.40 and 0.38 for predicting no change", "work of separation": "an error in a change of 1.04 J/m², against a bar of 0.45 and 0.54 for predicting no change"}}, "known_limit": "Against measurements of liquid metals on crystals with a gap, this method's works of separation did worse than predicting no change. They are those of ideal, clean faces, and can be many times the measured ones, above all on diamond, SiC and nitrides.", "warnings": ["Nothing tests how far the two crystals would react in time, or whether this interface could be grown. Other faces, endings or oxygen contents can give very different values."], "caution": "Some of these results are doubtful; see the notes after them.", "substrate": {"formula": "ZnSiO3", "space_group": "C2/c", "lattice_lengths_A": [9.714, 9.108, 5.284], "face": "(010)", "cells_in_the_ending": 1, "outer_planes_before_relaxing": "ZnO₂, ZnSi₂O₂ at 1.6 Å, O₂ at 2.1 Å, O₂ at 2.7 Å (the cut goes through a plane of Zn₂O₄, and leaves it partly filled, with ZnO₂)", "on_the_relaxed_bare_face": "each element's outermost atom lies at a depth of 0.0 Å for O, 0.1 Å for Zn and 1.4 Å for Si", "hse06_gap_eV": 5.55, "r2scan_rvv10_gap_without_spin_orbit_coupling_eV": 4.15, "spin_orbit_coupling_included": true, "bare_ionisation_energy_eV": 8.54, "bare_electron_affinity_eV": 2.99}, "film": {"formula": "TiSe2", "space_group": "P-3m1", "lattice_lengths_A": [3.546, 3.546, 6.074], "face": "(0001)", "cells_in_the_ending": 1, "outer_planes_before_relaxing": "Se, Ti at 1.5 Å", "on_the_relaxed_bare_face": "each element's outermost atom lies at a depth of 0.0 Å for Se and 1.5 Å for Ti", "note": "The lattice lengths are the unstrained crystal's, and the bare levels the strained film's.", "bare_work_function_eV": 5.46}, "fit": "9 cells of TiSe₂(0001) on 2 of ZnSiO₃(010), with [5-4-10] along [101], in 95.8 Å² and 214 atoms; the film is strained by −0.6% and −1.6% in the plane and +1.4% along its normal", "values": {"electron_barrier_eV": 2.89, "hole_barrier_eV": 2.66, "work_of_separation_J_per_m2": 0.28, "shortest_distance_across_A": 2.75, "interface_dipole_eV": -0.42}, "standard_errors": {}, "definitions": {"electron_barrier_eV": "The substrate's conduction edge less the Fermi level.", "hole_barrier_eV": "The Fermi level less the substrate's valence edge.", "work_of_separation_J_per_m2": "The energy to part the interface into two relaxed slabs, with the film still strained.", "shortest_distance_across_A": "The shortest distance between an atom of the substrate and one of the film.", "interface_dipole_eV": "How far joining raises the film's levels against the substrate's, from where a common vacuum level puts them."}, "search": ["the learned potential PET-MAD, with D3's dispersion, relaxed 32 placings, and has a work of separation of 0.32 J/m² for this one", "ZnSiO₃ ends, before relaxing and in one cell of its face, in ZnO₂, ZnSi₂O₂ at 1.6 Å, O₂ at 2.1 Å, O₂ at 2.7 Å (the cut goes through a plane of Zn₂O₄, and leaves it partly filled, with ZnO₂)", "TiSe₂ ends, before relaxing and in one cell of its face, in Se, Ti at 1.5 Å"], "other_endings": [], "bonding": "shortest distance across 2.75 Å (Se–Zn, the film's atom first); contacts within 1.17 times their covalent radii and 0.7 Å of both atoms' shortest: Se–Zn 2.1 per nm² at 2.75–2.79 Å", "structure": {"cell_A": [[1.798, 9.067, 0.0], [-10.567, 0.0, 0.0], [0.0, 0.0, 43.2]], "symbols": "Zn O O Zn Si Si O O O O O O O O Si Si Zn Zn O O O O Zn Zn Si Si O O O O O O O O Si Si Zn Zn O O O O Zn Zn Si Si O O O O O O O O Si Si Zn Zn O O O O Zn Zn Si Si O O O O O O O O Si Si Zn O O Zn Zn O O Zn Si Si O O O O O O O O Si Si Zn Zn O O O O Zn Zn Si Si O O O O O O O O Si Si Zn Zn O O O O Zn Zn Si Si O O O O O O O O Si Si Zn Zn O O O O Zn Zn Si Si O O O O O O O O Si Si Zn O O Zn Se Ti Se Se Ti Se Se Ti Se Se Ti Se Se Ti Se Se Ti Se Se Ti Se Se Ti Se Se Ti Se Se Ti Se Se Ti Se Se Ti Se Se Ti Se Se Ti Se Se Ti Se Se Ti Se Se Ti Se Se Ti Se", "substrate_atoms": 160, "positions_from_the_learned_potential_A": [[-1.32, 0.0, 6.88], [-0.88, 7.88, 6.78], [-5.25, 1.19, 6.79], [-3.06, 4.53, 8.33], [-1.4, 7.21, 8.14], [-4.72, 1.85, 8.15], [-1.5, 5.59, 8.17], [0.65, 3.48, 8.17], [-2.92, 7.74, 8.59], [-3.2, 1.32, 8.58], [-0.55, 1.36, 9.28], [-0.29, 7.71, 9.27], [-2.09, 3.4, 9.78], [-4.04, 5.66, 9.77], [-2.07, 1.77, 9.71], [1.23, 7.29, 9.71], [-0.42, 4.53, 9.76], [-3.06, 4.53, 11.22], [-2.42, 1.08, 11.11], [1.57, 7.99, 11.12], [0.66, 3.45, 11.29], [-1.51, 5.62, 11.29], [-3.96, 0.0, 11.32], [0.48, 9.07, 12.54], [0.35, 2.75, 12.71], [-1.2, 6.32, 12.71], [-4.94, 1.12, 12.71], [-1.19, 7.95, 12.71], [-1.12, 3.24, 13.23], [0.27, 5.82, 13.23], [-2.37, 5.82, 13.74], [-3.76, 3.24, 13.74], [1.45, 7.95, 14.26], [-2.3, 1.12, 14.26], [-3.84, 6.32, 14.26], [-2.29, 2.75, 14.26], [-2.16, 9.07, 14.43], [0.48, 9.07, 15.64], [-4.15, 5.64, 15.69], [-1.98, 3.43, 15.69], [-1.08, 7.96, 15.83], [-5.04, 1.1, 15.83], [-0.42, 4.53, 15.88], [-3.06, 4.53, 17.09], [-1.39, 7.28, 17.26], [-4.74, 1.78, 17.26], [-1.4, 5.65, 17.27], [0.55, 3.41, 17.27], [-2.86, 7.78, 17.78], [-3.27, 1.29, 17.78], [-0.63, 1.29, 18.29], [-0.22, 7.78, 18.29], [-2.09, 3.41, 18.81], [-4.04, 5.65, 18.81], [-2.09, 1.78, 18.81], [1.25, 7.28, 18.81], [-0.42, 4.53, 18.98], [-3.07, 4.53, 20.2], [-2.41, 1.09, 20.23], [1.56, 7.98, 20.23], [0.68, 3.45, 20.41], [-1.52, 5.61, 20.39], [-2.16, 9.06, 20.31], [0.48, 9.06, 21.76], [0.33, 2.76, 21.82], [-1.16, 6.31, 21.8], [-4.94, 1.13, 21.74], [-1.18, 7.94, 21.74], [-1.19, 3.17, 22.23], [0.36, 5.89, 22.22], [-2.3, 5.86, 22.92], [-3.83, 3.21, 22.91], [1.55, 8.0, 23.37], [-2.4, 1.05, 23.33], [-3.82, 6.4, 23.34], [-2.32, 2.67, 23.34], [-3.96, 0.0, 23.2], [-4.33, 5.77, 24.72], [-1.82, 3.32, 24.72], [-0.48, 4.55, 24.77], [-6.61, 0.0, 6.88], [-6.16, 7.88, 6.78], [0.03, 1.19, 6.79], [-8.34, 4.53, 8.33], [-6.68, 7.21, 8.14], [-10.0, 1.85, 8.15], [-6.78, 5.59, 8.17], [-4.63, 3.48, 8.17], [-8.2, 7.74, 8.59], [-8.48, 1.32, 8.58], [-5.83, 1.36, 9.28], [-5.57, 7.71, 9.27], [-7.37, 3.4, 9.78], [-9.32, 5.66, 9.77], [-7.35, 1.77, 9.71], [-4.05, 7.29, 9.71], [-5.7, 4.53, 9.76], [-8.35, 4.53, 11.22], [-7.7, 1.08, 11.11], [-3.71, 7.99, 11.12], [-4.62, 3.45, 11.29], [-6.79, 5.62, 11.29], [-9.25, 0.0, 11.32], [-4.81, 9.07, 12.54], [-4.93, 2.75, 12.71], [-6.48, 6.32, 12.71], [-10.22, 1.12, 12.71], [-6.47, 7.95, 12.71], [-6.4, 3.24, 13.23], [-5.01, 5.82, 13.23], [-7.65, 5.82, 13.74], [-9.04, 3.24, 13.74], [-3.83, 7.95, 14.26], [-7.58, 1.12, 14.26], [-9.12, 6.32, 14.26], [-7.57, 2.75, 14.26], [-7.45, 9.07, 14.43], [-4.81, 9.07, 15.64], [-9.43, 5.64, 15.69], [-7.27, 3.43, 15.69], [-6.37, 7.96, 15.83], [-10.33, 1.1, 15.83], [-5.71, 4.53, 15.88], [-8.35, 4.53, 17.09], [-6.68, 7.28, 17.26], [-10.02, 1.78, 17.26], [-6.68, 5.65, 17.27], [-4.73, 3.41, 17.27], [-8.14, 7.78, 17.78], [-8.55, 1.29, 17.78], [-5.91, 1.29, 18.29], [-5.5, 7.78, 18.29], [-7.37, 3.41, 18.81], [-9.32, 5.65, 18.81], [-7.38, 1.78, 18.81], [-4.03, 7.28, 18.81], [-5.71, 4.53, 18.98], [-8.35, 4.53, 20.21], [-7.69, 1.08, 20.23], [-3.72, 7.98, 20.23], [-4.61, 3.45, 20.39], [-6.8, 5.62, 20.4], [-7.45, 9.07, 20.33], [-6.61, 0.0, 21.76], [-4.96, 2.76, 21.8], [-6.46, 6.31, 21.81], [-10.22, 1.13, 21.77], [-6.48, 7.94, 21.77], [-6.49, 3.17, 22.22], [-4.93, 5.89, 22.22], [-7.59, 5.85, 22.93], [-9.1, 3.21, 22.93], [-3.73, 8.02, 23.33], [-7.68, 1.06, 23.37], [-9.11, 6.38, 23.37], [-7.58, 2.68, 23.37], [-7.45, 9.06, 23.24], [0.92, 5.71, 24.72], [-7.03, 3.34, 24.72], [-5.64, 4.5, 24.75], [-8.27, 6.47, 36.42], [-6.52, 5.45, 34.88], [-6.5, 7.49, 33.35], [-8.25, 6.51, 30.43], [-6.53, 5.45, 28.89], [-6.5, 7.48, 27.31], [-1.22, 6.47, 36.42], [0.53, 5.45, 34.88], [0.54, 7.49, 33.35], [-1.23, 6.5, 30.43], [0.57, 5.48, 28.95], [0.55, 7.48, 27.35], [-1.25, 0.42, 36.42], [-8.27, 8.48, 34.88], [-10.05, 1.44, 33.35], [-1.24, 0.43, 30.4], [-8.25, 8.5, 28.83], [-10.05, 1.46, 27.3], [0.52, 3.45, 36.42], [-8.29, 2.43, 34.88], [-8.28, 4.46, 33.35], [0.52, 3.44, 30.42], [-8.27, 2.44, 28.87], [-8.29, 4.48, 27.38], [-4.75, 6.47, 36.42], [-2.99, 5.45, 34.88], [-2.98, 7.49, 33.35], [-4.75, 6.49, 30.4], [-2.99, 5.49, 28.89], [-2.98, 7.49, 27.32], [-4.77, 0.42, 36.42], [-1.22, 8.48, 34.88], [-3.0, 1.44, 33.35], [-4.78, 0.41, 30.41], [-1.2, 8.48, 28.85], [-3.0, 1.45, 27.32], [-3.0, 3.45, 36.42], [-1.25, 2.43, 34.88], [-1.23, 4.46, 33.35], [-3.0, 3.46, 30.4], [-1.24, 2.43, 28.87], [-1.2, 4.51, 27.4], [-8.29, 0.42, 36.42], [-4.74, 8.48, 34.88], [-6.53, 1.44, 33.35], [-8.29, 0.43, 30.39], [-4.74, 8.48, 28.83], [-6.53, 1.45, 27.33], [-6.52, 3.45, 36.42], [-4.77, 2.43, 34.88], [-4.75, 4.46, 33.35], [-6.52, 3.45, 30.42], [-4.75, 2.39, 28.89], [-4.76, 4.44, 27.38]], "relaxed_positions_A": [[-1.32, 0.0, 6.88], [-0.88, 7.88, 6.78], [-5.25, 1.19, 6.79], [-3.06, 4.53, 8.33], [-1.4, 7.21, 8.14], [-4.72, 1.85, 8.15], [-1.5, 5.59, 8.17], [0.65, 3.48, 8.17], [-2.92, 7.74, 8.59], [-3.2, 1.32, 8.58], [-0.55, 1.36, 9.28], [-0.29, 7.71, 9.27], [-2.09, 3.4, 9.78], [-4.04, 5.66, 9.77], [-2.07, 1.77, 9.71], [1.23, 7.29, 9.71], [-0.42, 4.53, 9.76], [-3.06, 4.53, 11.22], [-2.42, 1.08, 11.11], [1.57, 7.99, 11.12], [0.66, 3.45, 11.29], [-1.51, 5.62, 11.29], [-3.96, 0.0, 11.32], [0.48, 9.07, 12.54], [0.35, 2.75, 12.71], [-1.2, 6.32, 12.71], [-4.94, 1.12, 12.71], [-1.19, 7.95, 12.71], [-1.12, 3.24, 13.23], [0.27, 5.82, 13.23], [-2.37, 5.82, 13.74], [-3.76, 3.24, 13.74], [1.45, 7.95, 14.26], [-2.3, 1.12, 14.26], [-3.84, 6.32, 14.26], [-2.29, 2.75, 14.26], [-2.16, 9.07, 14.43], [0.48, 9.07, 15.64], [-4.15, 5.64, 15.69], [-1.98, 3.43, 15.69], [-1.08, 7.96, 15.83], [-5.04, 1.1, 15.83], [-0.42, 4.53, 15.88], [-3.06, 4.53, 17.09], [-1.39, 7.28, 17.26], [-4.74, 1.78, 17.26], [-1.4, 5.65, 17.27], [0.55, 3.41, 17.27], [-2.86, 7.78, 17.78], [-3.27, 1.29, 17.78], [-0.63, 1.29, 18.29], [-0.22, 7.78, 18.29], [-2.09, 3.41, 18.81], [-4.04, 5.65, 18.81], [-2.09, 1.78, 18.81], [1.25, 7.28, 18.81], [-0.42, 4.53, 18.98], [-3.06, 4.53, 20.2], [-2.41, 1.09, 20.23], [1.56, 7.98, 20.23], [0.67, 3.46, 20.42], [-1.51, 5.61, 20.4], [-2.16, 9.07, 20.31], [0.48, 9.06, 21.76], [0.33, 2.76, 21.83], [-1.16, 6.31, 21.81], [-4.94, 1.13, 21.74], [-1.18, 7.94, 21.74], [-1.2, 3.17, 22.23], [0.36, 5.9, 22.23], [-2.29, 5.86, 22.93], [-3.84, 3.21, 22.92], [1.56, 8.01, 23.38], [-2.4, 1.05, 23.34], [-3.81, 6.41, 23.35], [-2.32, 2.67, 23.35], [-3.96, 0.0, 23.19], [-4.33, 5.76, 24.72], [-1.82, 3.33, 24.72], [-0.48, 4.55, 24.75], [-6.61, 0.0, 6.88], [-6.16, 7.88, 6.78], [0.03, 1.19, 6.79], [-8.34, 4.53, 8.33], [-6.68, 7.21, 8.14], [-10.0, 1.85, 8.15], [-6.78, 5.59, 8.17], [-4.63, 3.48, 8.17], [-8.2, 7.74, 8.59], [-8.48, 1.32, 8.58], [-5.83, 1.36, 9.28], [-5.57, 7.71, 9.27], [-7.37, 3.4, 9.78], [-9.32, 5.66, 9.77], [-7.35, 1.77, 9.71], [-4.05, 7.29, 9.71], [-5.7, 4.53, 9.76], [-8.35, 4.53, 11.22], [-7.7, 1.08, 11.11], [-3.71, 7.99, 11.12], [-4.62, 3.45, 11.29], [-6.79, 5.62, 11.29], [-9.25, 0.0, 11.32], [-4.81, 9.07, 12.54], [-4.93, 2.75, 12.71], [-6.48, 6.32, 12.71], [-10.22, 1.12, 12.71], [-6.47, 7.95, 12.71], [-6.4, 3.24, 13.23], [-5.01, 5.82, 13.23], [-7.65, 5.82, 13.74], [-9.04, 3.24, 13.74], [-3.83, 7.95, 14.26], [-7.58, 1.12, 14.26], [-9.12, 6.32, 14.26], [-7.57, 2.75, 14.26], [-7.45, 9.07, 14.43], [-4.81, 9.07, 15.64], [-9.43, 5.64, 15.69], [-7.27, 3.43, 15.69], [-6.37, 7.96, 15.83], [-10.33, 1.1, 15.83], [-5.71, 4.53, 15.88], [-8.35, 4.53, 17.09], [-6.68, 7.28, 17.26], [-10.02, 1.78, 17.26], [-6.68, 5.65, 17.27], [-4.73, 3.41, 17.27], [-8.14, 7.78, 17.78], [-8.55, 1.29, 17.78], [-5.91, 1.29, 18.29], [-5.5, 7.78, 18.29], [-7.37, 3.41, 18.81], [-9.32, 5.65, 18.81], [-7.38, 1.78, 18.81], [-4.03, 7.28, 18.81], [-5.71, 4.53, 18.98], [-8.35, 4.53, 20.2], [-7.69, 1.08, 20.23], [-3.72, 7.98, 20.23], [-4.62, 3.46, 20.4], [-6.8, 5.61, 20.41], [-7.45, 9.07, 20.32], [-6.61, 0.0, 21.76], [-4.97, 2.76, 21.8], [-6.45, 6.31, 21.82], [-10.22, 1.13, 21.77], [-6.47, 7.94, 21.77], [-6.5, 3.17, 22.23], [-4.92, 5.9, 22.23], [-7.58, 5.85, 22.94], [-9.11, 3.22, 22.94], [-3.73, 8.03, 23.34], [-7.68, 1.06, 23.37], [-9.1, 6.38, 23.37], [-7.59, 2.68, 23.38], [-7.45, 9.07, 23.22], [0.92, 5.7, 24.73], [-7.03, 3.35, 24.73], [-5.64, 4.51, 24.75], [-8.27, 6.45, 36.55], [-6.52, 5.44, 35.01], [-6.5, 7.47, 33.48], [-8.24, 6.5, 30.44], [-6.53, 5.46, 28.89], [-6.49, 7.47, 27.32], [-1.23, 6.45, 36.55], [0.53, 5.44, 35.01], [0.54, 7.47, 33.48], [-1.22, 6.49, 30.44], [0.56, 5.5, 28.95], [0.55, 7.48, 27.35], [-1.25, 0.41, 36.55], [-8.27, 8.46, 35.01], [-10.05, 1.43, 33.48], [-1.23, 0.43, 30.41], [-8.26, 8.5, 28.85], [-10.04, 1.45, 27.32], [0.52, 3.43, 36.55], [-8.29, 2.42, 35.01], [-8.28, 4.45, 33.48], [0.53, 3.44, 30.43], [-8.28, 2.45, 28.88], [-8.28, 4.47, 27.38], [-4.75, 6.45, 36.55], [-2.99, 5.44, 35.01], [-2.98, 7.47, 33.48], [-4.75, 6.48, 30.41], [-2.99, 5.5, 28.91], [-2.97, 7.47, 27.33], [-4.77, 0.41, 36.55], [-1.22, 8.46, 35.01], [-3.0, 1.43, 33.48], [-4.77, 0.41, 30.42], [-1.21, 8.49, 28.87], [-2.99, 1.44, 27.34], [-3.0, 3.43, 36.55], [-1.25, 2.42, 35.01], [-1.23, 4.45, 33.48], [-2.99, 3.45, 30.41], [-1.24, 2.44, 28.89], [-1.2, 4.5, 27.41], [-8.29, 0.41, 36.55], [-4.74, 8.46, 35.01], [-6.53, 1.43, 33.48], [-8.29, 0.42, 30.4], [-4.74, 8.49, 28.85], [-6.51, 1.44, 27.34], [-6.52, 3.43, 36.55], [-4.77, 2.42, 35.01], [-4.75, 4.45, 33.48], [-6.52, 3.44, 30.43], [-4.77, 2.4, 28.91], [-4.75, 4.43, 27.39]], "largest_force_eV_per_A": 0.05}, "notes_on_the_results": {"warnings": ["ZnSiO₃'s bare levels, and so the dipole, are those of its partly filled plane, and may be far from a real surface's. So may the line-up, where the crystals hardly bond.", "TiSe₂ has few states at its Fermi level, which its faces, strain or doping can therefore move, and it's calculated without spin–orbit coupling."]}, "run_times": ["structure search with the learned potential PET-MAD and D3 (214 atoms): 936 s on 16 vCPUs (AMD EPYC).", "r²SCAN+rVV10 potentials and edges of a bulk crystal in our DFT code (20 atoms): 7 s on 16 vCPUs (AMD EPYC).", "HSE06 band edges of a bulk crystal in our DFT code (20 atoms): 13 s on 16 vCPUs (AMD EPYC).", "r²SCAN+rVV10 relaxation of a slab in our DFT code, 3 runs (54 to 214 atoms): 67 to 307 s each on 16 vCPUs (AMD EPYC).", "r²SCAN+rVV10 single point of a slab in our DFT code (214 atoms): 317 s on 60 vCPUs (Intel Xeon).", "r²SCAN+rVV10 single point of a slab in our DFT code, 2 runs (54 to 160 atoms): 70 to 165 s each on 16 vCPUs (AMD EPYC)."]}